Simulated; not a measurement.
{"property": "binding of a point defect to a dislocation", "host": "Zr", "host_structure": "hcp", "dislocation": "prismatic ⟨a⟩ edge dislocation", "burgers_vector": "1/3⟨11-20⟩, 3.18 Å long", "line": "[0001]", "glide_plane": "{1-100}", "defect": "Ar in place of Zr", "series": ["Substitutes for Zr, and its vacancy, at the prismatic ⟨a⟩ edge dislocation in Zr, by defect", "Ar in place of Zr at the dislocations of Zr, by dislocation", "Substitutional Ar at the prismatic ⟨a⟩ edge dislocation in hcp elements, by host"], "definition": "The defect's energy in the perfect crystal less that at its best place found at the core, each over the same cell without it, so that a positive value means attraction. The defect is defined by the atoms added and removed, and may take any shape.", "cell": "A periodic cell of 648 atoms, 10.2 Å long along the line, has two straight dislocations of opposite sign. Each lies 25 Å from the nearest other, and the cell was strained to cancel its mean normal stresses across the line, which leaves shear stresses of up to 0.1 GPa. Like dislocations repeat every 43 Å on a glide plane, which makes a split or spread core narrower than a lone one. One dislocation takes the defect.", "method": "Plane-wave PAW DFT in our DFT code, at 0 K, with no vibrations or spin–orbit coupling. Every run has a cutoff of 330 eV (the middle of its fade, and below the program's default for many elements) and Gaussian smearing of 0.25 eV. PBEsol relaxed the structures, at its own lattice. The values in r²SCAN and RPBE are single points on those, scaled to each one's own volume. Each supercell's energy follows our DFT code's search for lower electronic states, magnetic ones included. The reference is a perfect supercell of 256 atoms with the same length along the line. Forces are under 0.02 eV/Å, with the atoms over 13 Å across the line from the defect held, on a 1×1×2 k-mesh that is shifted by a quarter step. Half-shifted meshes of 2×2×6 and 3×3×6 in the two cells, run from the same moments with no new search, change PBEsol's binding by +0.02 eV, which is added to each method's value. They also decide between places within 0.08 eV.", "search": "At the core the learned potential PET-MAD made 47 relaxations, from unlike sites and from random leaps. DFT relaxed 4 structures: the lowest of those and some sites picked for their strain or bonding. The perfect crystal was searched likewise, with 2 in DFT.", "known_errors": "This kind of calculation narrowly missed its check against measurements. r²SCAN gave 9 of 13 bindings within a factor of 1.5 (median error 18%), while H in Al, N in Fe, O in Ta and Ag in Al were 36 to 70% too weak. Differences between like cases had 13 of 16 signs right, but a median error of 53%, where 50% was allowed. That covers only the hosts Al, Fe, Ni, Cu, Ag, Ta and W. In a test with embedded-atom potentials, this cell bound a vacancy 27% more strongly in Mg and 57% more strongly in Zr than a cell over twice as wide. In 5 DFT repeats, a line at least half as long again changed the binding by 0.015 eV (3%) on average. In 11 random cases, a search twice as wide and from another seed changed none by over 0.03 eV (3%). On nine bindings in Al, Cu, Mo and W, eight of them in smaller cells, r²SCAN in VASP differed by 0.012 eV (2%) on average, and by at most 0.035 eV (9%). On 27 in Al, Nb and Ta it differed by 0.029 eV (4%) on average, and most for Fe, whose moments differed too: by 0.12 eV (14%) in Ta, and by 0.23 eV in Nb, where our DFT code found no binding. In 58 tests of r²SCAN, PBEsol and RPBE on small cells, these settings gave forces within 0.5% of those at 600 eV with the default cores.", "binding_energy_eV": {"PBEsol": 0.71, "r²SCAN": 1.03, "RPBE": 0.74}, "agreement": "All find attraction. They span 0.32 eV, or 39% of their mean size.", "by_place": {"about": "PBEsol's binding at each unlike place that it relaxed, on the relaxations' mesh, plus the finer meshes' change of the best place's binding. So the other rows can be 0.1 eV off.", "columns": ["x from the core's middle (Å)", "y", "the clean site's volume (% over the crystal's)", "nearest atoms", "binding (eV)"], "rows": [[1.0, -1.0, -4.2, "6 Zr at 2.72–2.98 Å", 0.71], [19.2, 3.1, 0.0, "12 Zr at 3.08–3.34 Å", 0.03, "between the dislocations"], [1.1, 1.4, 9.0, "13 Zr at 2.95–3.62 Å", -0.14]]}, "structures_in_PBEsol": {"about": "Of the main states. Atoms are given in Å from the guest, with z along the line, and at the core y normal to {1-100}. The crystal's nearest neighbours are 3.17 Å apart. A Löwdin charge depends on its basis, and suits only a comparison of the two places.", "clean_core": {"atoms_unlike_the_crystal's_by_common_neighbour_analysis_in_5.12_ang_of_line": {"other": 16}}, "at_the_core": {"ang_from_the_core's_middle": 1.4, "side": "the extra half-plane's (compressed)", "clean_site's_Voronoi_volume_percent_over_the_crystal's": -4.2, "nearest_atoms": "6 Zr at 2.72–2.98 Å", "ang_off_its_site": 0.74, "host_atoms_that_moved_over_0.3_bonds": 0, "Lowdin_charge_e": 0.41, "moment_added_to_the_cell_muB": 0.0, "atoms": ["Ar 0.00 0.00 0.00", "Zr 0.14 2.66 0.59", "Zr -1.53 0.84 -2.23", "Zr 1.52 0.87 -2.23", "Zr -2.71 -0.56 0.62", "Zr 2.74 -0.50 0.60", "Zr 0.02 -2.19 -2.02", "Zr 0.02 -2.02 2.98", "Zr 1.47 0.83 3.30", "Zr -1.48 0.79 3.32", "Zr 1.56 -3.35 0.56", "Zr -1.50 -3.37 0.56", "Zr -3.22 2.54 0.53", "Zr -2.97 -2.11 -2.00", "Zr 2.99 -2.13 -2.02", "Zr 3.42 2.54 0.54", "Zr -1.55 3.61 -2.01", "Zr 1.84 3.63 -2.01", "Zr -0.01 -0.55 -4.56"]}, "in_the_perfect_crystal": {"nearest_atoms": "12 Zr at 3.22–3.24 Å", "ang_off_its_site": 0.0, "host_atoms_that_moved_over_0.3_bonds": 0, "Lowdin_charge_e": 0.29, "moment_added_to_the_cell_muB": 0.0, "atoms": ["Ar 0.00 0.00 0.00", "Zr -1.64 -0.94 -2.61", "Zr -1.64 -0.94 2.61", "Zr 1.64 -0.94 -2.61", "Zr 0.00 1.89 -2.61", "Zr 1.64 -0.94 2.61", "Zr 0.00 1.89 2.61", "Zr -3.23 0.02 0.00", "Zr -1.60 -2.81 0.00", "Zr -1.63 2.79 0.00", "Zr 1.60 -2.81 0.00", "Zr 1.64 2.79 0.00", "Zr 3.24 0.02 0.00", "Zr -3.18 1.83 -2.58", "Zr 0.00 -3.67 -2.58", "Zr -3.18 1.83 2.58", "Zr 0.00 -3.67 2.58", "Zr 3.18 1.84 -2.58", "Zr 3.18 1.83 2.58"]}}, "run_times": ["PBEsol relaxation of the host alone in the dipole's cell, with a search for lower electronic states, in our DFT code (648 atoms): 279 s on one H100.", "a search of a defect's sites and shapes, with the learned potential PET-MAD, 2 runs (256 to 648 atoms): 158 to 259 s each on 16 vCPUs (AMD EPYC).", "PBEsol relaxation of the defect in the dipole's cell, with a search for lower electronic states, in our DFT code, 4 runs (648 atoms): 244 to 479 s each on one H100.", "PBEsol single point of the host alone in the dipole's cell, on a finer mesh, in our DFT code (648 atoms): 116 s on one H100.", "PBEsol single point of the defect in the dipole's cell, on a finer mesh, in our DFT code (648 atoms): 237 s on one H100.", "r²SCAN single point of the defect in the dipole's cell, with a search for lower electronic states, in our DFT code (648 atoms): 803 s on one H100.", "r²SCAN single point of the host alone in the dipole's cell, with a search for lower electronic states, in our DFT code (648 atoms): 447 s on one H100.", "RPBE single point of the defect in the dipole's cell, with a search for lower electronic states, in our DFT code (648 atoms): 349 s on one H100.", "RPBE single point of the host alone in the dipole's cell, with a search for lower electronic states, in our DFT code (648 atoms): 210 s on one H100.", "PBEsol relaxation of the host alone in the perfect supercell, with a search for lower electronic states, in our DFT code (256 atoms): 39 s on one H100.", "PBEsol relaxation of the defect in the perfect supercell, with a search for lower electronic states, in our DFT code, 2 runs (256 atoms): 41 to 42 s each on one H100.", "PBEsol single point of the host alone in the perfect supercell, on a finer mesh, in our DFT code (256 atoms): 26 s on one H100.", "PBEsol single point of the defect in the perfect supercell, on a finer mesh, in our DFT code (256 atoms): 30 s on one H100.", "r²SCAN single point of the defect in the perfect supercell, with a search for lower electronic states, in our DFT code (256 atoms): 81 s on one H100.", "r²SCAN single point of the host alone in the perfect supercell, with a search for lower electronic states, in our DFT code (256 atoms): 64 s on one H100.", "RPBE single point of the defect in the perfect supercell, with a search for lower electronic states, in our DFT code (256 atoms): 41 s on one H100.", "RPBE single point of the host alone in the perfect supercell, with a search for lower electronic states, in our DFT code (256 atoms): 40 s on one H100."]}